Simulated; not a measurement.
{"material": "P4₂/mnm TaO₂(110) on C2/m BiSe₂(10-1)", "family": "metals on semiconductors and insulators", "design": {"substrate": "BiSe2", "film": "TaO2", "fit": 1}, "method": "One abrupt interface between two stoichiometric slabs in vacuum, at 0 K, with the film strained to the substrate. Indices are on the axes of each space group's standard setting. Each crystal was relaxed beforehand in r²SCAN+rVV10 in VASP. The learned potential PET-MAD ranked its faces and endings, and with D3 chose the arrangement, and but for magnetic metals and some other magnets set the film's thinning and inner displacements and each slab's far face, which DFT holds as they are. r²SCAN+rVV10 in our DFT code (PAW, 480 eV, dipole correction) relaxed up to 6 Å on each side of the interface, and the same atoms of each slab alone, for up to three pairs of endings. The values are those of the pair with the highest work of separation less the cost of its two cuts, which is the potential's less what the bare slabs gain in DFT. Band edges are those of the unstrained bulk crystals in HSE06, plus any spin–orbit shift, lined up by the atoms' potentials in each slab's middle, and followed to the interface along any field there. The spin–orbit shifts of BiSe₂ are HSE06's own, on that build. They're how far the whole zone's edges move, against the mean potential, when the coupling is turned on.", "check_against_measurements": {"summary": "The barriers were compared with published measurements on 249 pairs, whatever face was measured and with a pair's two barriers related by its measured gap, and were 0.45 eV off for electrons and 0.53 for holes (root mean square), with the largest misses on wide gaps. Their differences between two substrates under one metal beat predicting none, though for electrons only narrowly without the gaps of over 5 eV, but those between two metals on one substrate didn't: they were 0.44 eV off against 0.38, though 70% of those measured at 0.2 eV or more had the right sign. The works were compared with those of 62 pairs, mostly from liquid drops on ceramics or glass and then raised by 28% (the median by which the solid metals' calculated surface energies exceed their liquids' measured surface tensions), and were 0.76 J/m² too high on average, most of all on nitrides, SiC and diamond, and their differences were worse than predicting none (1.04 against 0.54 J/m²). The dipole is unchecked. Where two metals' barriers were calculated to differ by 0.65 eV or more, the measured difference was typically a third of that, so a ranking of metals is the calculation's, and may not hold in real contacts. The 25 electron barriers that were calculated at 0.6 eV or less, with 1.5 eV or more for holes, were 0.5 eV too low on average. About a fifth of the library was added after this comparison: most of its magnets, ordered alloys and semimetals, every crystal of over 24 atoms, and those with Pr, Nd or a noble gas. Eleven electron barriers with those metals, seven of them Cr's, were then 0.77 eV off, or 0.43 without Cr on BN, which was 2.2 eV too low. Three more were stopped unfinished.", "properties": {"electron barrier": {"bar": "missed, with an error in a change of substrate of 0.63 eV, against a bar of 0.40 and 1.31 for predicting no change", "least_change_taken_as_resolved": "0.65 eV"}, "hole barrier": {"bar": "missed, with an error in a change of substrate of 0.80 eV, against a bar of 0.40 and 1.71 for predicting no change", "least_change_taken_as_resolved": "0.8 eV"}}, "failed": {"a barrier's change between two metals on one substrate": "an error of 0.44 eV, against a bar of 0.40 and 0.38 for predicting no change", "work of separation": "an error in a change of 1.04 J/m², against a bar of 0.45 and 0.54 for predicting no change"}}, "known_limit": "Against measurements of liquid metals on crystals with a gap, this method's works of separation did worse than predicting no change. They are those of ideal, clean faces, and can be many times the measured ones, above all on diamond, SiC and nitrides. Our DFT code often warns that a k-mesh, which is shifted off Γ, lacks the crystal's symmetry. For 107 bulk crystals with that warning, the HSE06 gaps were within 0.1 eV of VASP's. Its effect on the slabs is untested.", "warnings": ["Nothing tests how far the two crystals would react in time, or whether this interface could be grown. Other faces, endings or oxygen contents can give very different values."], "caution": "Some of these results are doubtful; see the notes after them.", "substrate": {"formula": "BiSe2", "space_group": "C2/m", "lattice_lengths_A": [16.756, 4.162, 12.138], "face": "(10-1)", "cells_in_the_ending": 1, "outer_planes_before_relaxing": "Bi, Se at 0.4 Å, Se at 1.0 Å, BiSe at 1.4 Å", "on_the_relaxed_bare_face": "each element's outermost atom lies at a depth of 0.0 Å for Se and 0.8 Å for Bi", "hse06_gap_eV": 0.7, "r2scan_rvv10_gap_without_spin_orbit_coupling_eV": 1.05, "spin_orbit_coupling_included": true, "bare_ionisation_energy_eV": 5.73, "bare_electron_affinity_eV": 5.02}, "film": {"formula": "TaO2", "space_group": "P4_2/mnm", "lattice_lengths_A": [4.948, 4.948, 2.853], "face": "(110)", "cells_in_the_ending": 1, "outer_planes_before_relaxing": "O, Ta₂O₂ at 1.5 Å", "on_the_relaxed_bare_face": "each element's outermost atom lies at a depth of 0.0 Å for O and 1.2 Å for Ta", "note": "The lattice lengths are the unstrained crystal's, and the bare levels the strained film's.", "bare_work_function_eV": 4.48}, "fit": "6 cells of TaO₂(110) on 2 of BiSe₂(10-1), with [001] along [010], in 112.0 Å² and 240 atoms; the film is strained by −2.8% and −3.9% in the plane and +1.3% along its normal", "values": {"electron_barrier_eV": null, "hole_barrier_eV": null, "work_of_separation_J_per_m2": 1.16, "shortest_distance_across_A": 2.24, "interface_dipole_eV": null}, "standard_errors": {"electron_barrier_eV": null, "hole_barrier_eV": null, "interface_dipole_eV": null}, "definitions": {"electron_barrier_eV": "The substrate's conduction edge less the Fermi level.", "hole_barrier_eV": "The Fermi level less the substrate's valence edge.", "work_of_separation_J_per_m2": "The energy to part the interface into two relaxed slabs, with the film still strained.", "shortest_distance_across_A": "The shortest distance between an atom of the substrate and one of the film.", "interface_dipole_eV": "How far joining raises the film's levels against the substrate's, from where a common vacuum level puts them.", "standard_errors": "Rough allowances for tied endings, a field in a slab, charge in r²SCAN's bands or a semimetal's gap on the k-mesh. They aren't statistical, and leave out the method's own error."}, "search": ["the learned potential PET-MAD, with D3's dispersion, relaxed 32 placings, and has a work of separation of 1.25 J/m² for this one", "BiSe₂ ends, before relaxing and in one cell of its face, in Bi, Se at 0.4 Å, Se at 1.0 Å, BiSe at 1.4 Å", "TaO₂ ends, before relaxing and in one cell of its face, in O, Ta₂O₂ at 1.5 Å"], "other_endings": [], "bonding": "shortest distance across 2.24 Å (O–Bi, the film's atom first); contacts within 1.17 times their covalent radii and 0.7 Å of both atoms' shortest: O–Bi 2.7 per nm² at 2.24–2.32 Å, Ta–Se 6.3 per nm² at 2.50–2.75 Å", "structure": {"cell_A": [[8.324, 0.0, 0.0], [0.0, 13.454, 0.0], [0.0, 0.0, 51.2]], "symbols": "Bi Se Se Bi Se Se Se Se Bi Se Se Bi Bi Se Se Bi Se Se Se Se Bi Se Se Bi Bi Se Se Bi Se Se Se Se Bi Se Se Bi Bi Se Se Bi Se Se Se Se Bi Se Se Bi Bi Se Se Bi Se Se Se Se Bi Se Se Bi Bi Se Se Bi Se Se Se Se Bi Se Se Bi Bi Se Se Bi Se Se Se Se Bi Se Se Bi Bi Se Se Bi Se Se Se Se Bi Se Se Bi O Ta Ta O O O O Ta Ta O O O O Ta Ta O O O O Ta Ta O O O O Ta Ta O O O O Ta Ta O O O O Ta Ta O O O O Ta Ta O O O O Ta Ta O O O O Ta Ta O O O O Ta Ta O O O O Ta Ta O O O O Ta Ta O O O O Ta Ta O O O O Ta Ta O O O O Ta Ta O O O O Ta Ta O O O O Ta Ta O O O O Ta Ta O O O O Ta Ta O O O O Ta Ta O O O O Ta Ta O O O O Ta Ta O O O O Ta Ta O O O", "substrate_atoms": 96, "positions_from_the_learned_potential_A": [[0.01, 1.25, 6.91], [4.15, 5.61, 6.53], [8.31, 12.26, 7.54], [2.06, 6.59, 8.09], [8.32, 8.8, 8.06], [2.09, 1.56, 8.77], [2.08, 3.75, 9.64], [4.17, 9.66, 10.27], [2.08, 11.8, 10.34], [0.0, 6.31, 10.8], [0.0, 0.22, 11.36], [0.0, 3.77, 11.74], [2.08, 7.38, 12.61], [2.08, 10.9, 12.99], [2.08, 4.82, 13.56], [4.16, 12.74, 13.92], [2.08, 1.45, 14.03], [4.16, 7.42, 14.7], [0.0, 9.57, 15.65], [2.08, 2.09, 16.32], [0.0, 4.25, 16.43], [2.08, 12.17, 16.79], [2.08, 6.09, 17.36], [2.08, 9.61, 17.74], [0.0, 13.22, 18.61], [4.16, 3.29, 18.99], [0.0, 10.67, 19.56], [2.08, 5.13, 19.92], [0.0, 7.29, 20.03], [2.08, 13.26, 20.7], [2.08, 1.96, 21.66], [4.16, 7.93, 22.32], [2.08, 10.09, 22.44], [0.0, 4.56, 22.8], [0.0, 11.93, 23.37], [0.0, 2.0, 23.75], [2.15, 5.49, 24.78], [2.18, 9.15, 24.97], [2.03, 2.92, 25.65], [4.21, 11.03, 25.88], [2.07, 13.11, 26.13], [4.04, 5.51, 26.98], [0.62, 8.01, 27.55], [2.27, 0.23, 28.42], [8.24, 1.57, 29.24], [2.51, 10.14, 30.06], [1.57, 3.77, 30.42], [2.92, 7.24, 28.96], [4.17, 1.25, 6.91], [8.32, 5.61, 6.53], [4.15, 12.26, 7.54], [6.23, 6.59, 8.09], [4.16, 8.8, 8.06], [6.25, 1.56, 8.77], [6.25, 3.75, 9.64], [0.0, 9.66, 10.27], [6.24, 11.8, 10.34], [4.16, 6.31, 10.8], [4.16, 0.22, 11.36], [4.16, 3.77, 11.74], [6.24, 7.38, 12.61], [6.24, 10.9, 12.99], [6.24, 4.82, 13.56], [8.32, 12.74, 13.92], [6.24, 1.45, 14.03], [8.32, 7.42, 14.7], [4.16, 9.57, 15.65], [6.24, 2.09, 16.32], [4.16, 4.25, 16.43], [6.24, 12.17, 16.79], [6.24, 6.09, 17.36], [6.24, 9.61, 17.74], [4.16, 13.22, 18.61], [8.32, 3.29, 18.99], [4.16, 10.67, 19.56], [6.24, 5.13, 19.92], [4.16, 7.29, 20.03], [6.24, 13.26, 20.7], [6.24, 1.96, 21.66], [8.32, 7.93, 22.32], [6.24, 10.09, 22.44], [4.16, 4.56, 22.8], [4.16, 11.93, 23.37], [4.16, 2.0, 23.75], [6.26, 5.61, 24.62], [6.26, 9.14, 24.98], [6.29, 3.09, 25.75], [0.05, 10.95, 25.87], [6.35, 13.1, 26.03], [8.28, 5.81, 26.84], [4.79, 8.79, 27.9], [5.88, 0.18, 28.29], [4.2, 2.69, 27.8], [6.81, 10.22, 30.41], [6.06, 3.69, 30.05], [6.75, 7.61, 29.38], [5.45, 10.46, 44.67], [5.45, 6.94, 43.11], [6.84, 10.12, 43.41], [6.83, 8.14, 43.97], [6.83, 5.49, 43.23], [5.45, 10.18, 41.89], [5.44, 7.23, 41.28], [5.44, 10.44, 39.79], [6.82, 7.07, 39.71], [6.83, 5.16, 40.06], [6.83, 9.0, 39.76], [5.44, 7.07, 38.23], [5.44, 10.44, 37.76], [5.33, 7.03, 36.24], [6.88, 10.36, 36.26], [6.81, 8.39, 36.26], [6.86, 5.73, 36.36], [5.42, 10.47, 34.79], [5.37, 6.83, 34.31], [5.45, 10.35, 32.77], [6.8, 7.03, 32.77], [6.9, 5.1, 32.94], [6.8, 8.89, 33.25], [5.45, 7.07, 31.22], [5.45, 3.73, 44.67], [5.45, 0.21, 43.11], [6.84, 3.4, 43.41], [6.83, 1.41, 43.97], [6.83, 12.22, 43.23], [5.45, 3.45, 41.89], [5.44, 0.51, 41.28], [5.44, 3.72, 39.79], [6.82, 0.35, 39.71], [6.83, 11.89, 40.06], [6.83, 2.27, 39.76], [5.44, 0.34, 38.23], [5.44, 3.71, 37.76], [5.43, 0.36, 36.12], [6.84, 3.79, 36.18], [6.83, 1.85, 36.27], [6.77, 12.3, 36.3], [5.43, 3.75, 34.65], [5.39, 0.37, 34.16], [5.63, 3.66, 32.49], [6.96, 0.32, 32.72], [6.78, 11.88, 32.88], [6.88, 2.25, 33.02], [5.53, 0.43, 31.32], [8.22, 10.46, 44.67], [8.22, 6.94, 43.11], [1.29, 10.12, 43.41], [1.28, 8.14, 43.97], [1.29, 5.49, 43.23], [8.22, 10.18, 41.89], [8.21, 7.23, 41.28], [8.22, 10.44, 39.79], [1.28, 7.07, 39.71], [1.28, 5.16, 40.06], [1.28, 9.0, 39.76], [8.21, 7.07, 38.23], [8.21, 10.44, 37.76], [0.03, 7.07, 36.22], [1.27, 10.53, 36.18], [1.27, 8.59, 36.27], [1.31, 5.57, 36.27], [8.15, 10.51, 34.7], [8.25, 7.05, 34.31], [8.08, 10.34, 32.7], [1.15, 7.08, 32.69], [1.31, 5.19, 33.04], [1.27, 9.05, 32.87], [8.18, 7.09, 31.25], [8.22, 3.73, 44.67], [8.22, 0.21, 43.11], [1.29, 3.4, 43.41], [1.28, 1.41, 43.97], [1.29, 12.22, 43.23], [8.22, 3.45, 41.89], [8.21, 0.51, 41.28], [8.22, 3.72, 39.79], [1.28, 0.35, 39.71], [1.28, 11.89, 40.06], [1.28, 2.27, 39.76], [8.21, 0.34, 38.23], [8.21, 3.71, 37.76], [8.06, 0.33, 36.23], [1.2, 3.62, 36.26], [1.29, 1.65, 36.24], [1.27, 12.47, 36.37], [8.28, 3.69, 34.7], [8.28, 0.17, 34.31], [8.31, 3.66, 32.63], [1.2, 0.2, 32.71], [1.25, 11.68, 32.63], [1.32, 2.13, 33.05], [8.23, 0.48, 31.17], [2.67, 10.46, 44.67], [2.67, 6.94, 43.11], [4.06, 10.12, 43.41], [4.06, 8.14, 43.97], [4.06, 5.49, 43.23], [2.67, 10.18, 41.89], [2.66, 7.23, 41.28], [2.67, 10.44, 39.79], [4.05, 7.07, 39.71], [4.06, 5.16, 40.06], [4.06, 9.0, 39.76], [2.66, 7.07, 38.23], [2.66, 10.44, 37.76], [2.66, 7.08, 36.15], [3.92, 10.45, 36.18], [4.11, 8.54, 36.3], [3.97, 5.59, 36.4], [2.67, 10.52, 34.65], [2.7, 7.04, 34.19], [2.79, 10.34, 32.42], [4.17, 6.92, 32.71], [4.07, 4.93, 32.58], [4.05, 8.87, 32.86], [2.65, 7.0, 31.48], [2.67, 3.73, 44.67], [2.67, 0.21, 43.11], [4.06, 3.4, 43.41], [4.06, 1.41, 43.97], [4.06, 12.22, 43.23], [2.67, 3.45, 41.89], [2.66, 0.51, 41.28], [2.67, 3.72, 39.79], [4.05, 0.35, 39.71], [4.06, 11.89, 40.06], [4.06, 2.27, 39.76], [2.66, 0.34, 38.23], [2.66, 3.71, 37.76], [2.76, 0.31, 36.11], [4.2, 3.7, 36.2], [3.98, 1.8, 36.32], [4.1, 12.34, 36.4], [2.68, 3.66, 34.82], [2.74, 0.22, 34.16], [2.55, 3.65, 32.83], [4.09, 0.36, 32.48], [4.08, 11.86, 32.6], [4.08, 2.38, 32.63], [2.64, 0.38, 31.32]], "relaxed_positions_A": [[0.01, 1.25, 6.91], [4.15, 5.61, 6.53], [8.31, 12.26, 7.54], [2.06, 6.59, 8.09], [8.32, 8.8, 8.06], [2.09, 1.56, 8.77], [2.08, 3.75, 9.64], [4.17, 9.66, 10.27], [2.08, 11.8, 10.34], [0.0, 6.31, 10.8], [0.0, 0.22, 11.36], [0.0, 3.77, 11.74], [2.08, 7.38, 12.61], [2.08, 10.9, 12.99], [2.08, 4.82, 13.56], [4.16, 12.74, 13.92], [2.08, 1.45, 14.03], [4.16, 7.42, 14.7], [0.0, 9.57, 15.65], [2.08, 2.09, 16.32], [0.0, 4.25, 16.43], [2.08, 12.17, 16.79], [2.08, 6.09, 17.36], [2.08, 9.61, 17.74], [0.0, 13.22, 18.61], [4.16, 3.29, 18.99], [0.0, 10.67, 19.56], [2.08, 5.13, 19.92], [0.0, 7.29, 20.03], [2.08, 13.26, 20.7], [2.08, 1.96, 21.66], [4.16, 7.93, 22.32], [2.08, 10.09, 22.44], [0.0, 4.56, 22.8], [0.0, 11.93, 23.37], [0.0, 2.0, 23.75], [2.18, 5.51, 24.75], [2.16, 9.13, 24.96], [1.99, 2.96, 25.59], [4.2, 10.95, 25.89], [2.09, 13.11, 26.08], [4.17, 5.44, 26.84], [0.29, 8.08, 27.48], [2.33, 0.15, 28.41], [8.32, 1.73, 29.02], [1.7, 10.45, 30.01], [1.55, 3.82, 30.24], [2.45, 6.76, 28.71], [4.17, 1.25, 6.91], [8.32, 5.61, 6.53], [4.15, 12.26, 7.54], [6.23, 6.59, 8.09], [4.16, 8.8, 8.06], [6.25, 1.56, 8.77], [6.25, 3.75, 9.64], [0.0, 9.66, 10.27], [6.24, 11.8, 10.34], [4.16, 6.31, 10.8], [4.16, 0.22, 11.36], [4.16, 3.77, 11.74], [6.24, 7.38, 12.61], [6.24, 10.9, 12.99], [6.24, 4.82, 13.56], [8.32, 12.74, 13.92], [6.24, 1.45, 14.03], [8.32, 7.42, 14.7], [4.16, 9.57, 15.65], [6.24, 2.09, 16.32], [4.16, 4.25, 16.43], [6.24, 12.17, 16.79], [6.24, 6.09, 17.36], [6.24, 9.61, 17.74], [4.16, 13.22, 18.61], [8.32, 3.29, 18.99], [4.16, 10.67, 19.56], [6.24, 5.13, 19.92], [4.16, 7.29, 20.03], [6.24, 13.26, 20.7], [6.24, 1.96, 21.66], [8.32, 7.93, 22.32], [6.24, 10.09, 22.44], [4.16, 4.56, 22.8], [4.16, 11.93, 23.37], [4.16, 2.0, 23.75], [6.25, 5.57, 24.59], [6.25, 9.11, 25.0], [6.34, 3.03, 25.62], [0.05, 11.0, 25.9], [6.33, 13.09, 26.04], [8.27, 5.81, 26.74], [4.01, 8.89, 28.31], [5.96, 0.07, 28.36], [4.25, 2.34, 27.9], [6.47, 10.31, 29.96], [6.06, 3.63, 29.88], [6.3, 7.66, 29.12], [5.5, 10.56, 44.49], [5.5, 7.04, 42.93], [6.89, 10.22, 43.23], [6.89, 8.24, 43.79], [6.89, 5.59, 43.05], [5.5, 10.28, 41.71], [5.49, 7.33, 41.1], [5.5, 10.54, 39.61], [6.88, 7.17, 39.53], [6.89, 5.26, 39.88], [6.89, 9.1, 39.58], [5.49, 7.16, 38.05], [5.49, 10.53, 37.58], [5.38, 7.13, 36.0], [6.81, 10.46, 36.07], [6.84, 8.49, 36.05], [6.9, 5.85, 36.05], [5.5, 10.52, 34.46], [5.43, 7.18, 33.98], [5.57, 10.48, 32.51], [7.0, 7.19, 32.6], [6.93, 5.27, 32.65], [6.99, 9.16, 32.77], [5.54, 7.2, 31.24], [5.5, 3.83, 44.49], [5.5, 0.31, 42.93], [6.89, 3.49, 43.23], [6.89, 1.51, 43.79], [6.89, 12.32, 43.05], [5.5, 3.55, 41.71], [5.49, 0.61, 41.1], [5.5, 3.81, 39.61], [6.88, 0.44, 39.53], [6.89, 11.98, 39.88], [6.89, 2.37, 39.58], [5.49, 0.44, 38.05], [5.49, 3.81, 37.58], [5.48, 0.46, 35.95], [6.88, 3.89, 36.02], [6.86, 1.95, 36.01], [6.81, 12.41, 36.09], [5.5, 3.85, 34.47], [5.43, 0.34, 33.94], [5.67, 3.77, 32.34], [6.96, 0.41, 32.53], [6.96, 11.88, 32.51], [6.91, 2.33, 32.79], [5.52, 0.39, 31.13], [8.28, 10.56, 44.49], [8.28, 7.04, 42.93], [1.34, 10.22, 43.23], [1.34, 8.24, 43.79], [1.34, 5.59, 43.05], [8.28, 10.28, 41.71], [8.27, 7.33, 41.1], [8.27, 10.54, 39.61], [1.33, 7.17, 39.53], [1.34, 5.26, 39.88], [1.34, 9.1, 39.58], [8.27, 7.16, 38.05], [8.27, 10.53, 37.58], [0.08, 7.19, 36.06], [1.46, 10.62, 36.01], [1.32, 8.69, 36.08], [1.35, 5.68, 36.04], [8.26, 10.58, 34.8], [8.29, 7.16, 34.11], [8.3, 10.47, 31.86], [1.33, 7.23, 32.51], [1.38, 5.32, 32.83], [1.19, 9.17, 32.83], [8.21, 7.29, 31.07], [8.28, 3.83, 44.49], [8.28, 0.31, 42.93], [1.34, 3.49, 43.23], [1.34, 1.51, 43.79], [1.34, 12.32, 43.05], [8.28, 3.55, 41.71], [8.27, 0.61, 41.1], [8.27, 3.81, 39.61], [1.33, 0.44, 39.53], [1.34, 11.98, 39.88], [1.34, 2.37, 39.58], [8.27, 0.44, 38.05], [8.27, 3.81, 37.58], [8.1, 0.43, 36.06], [1.27, 3.74, 36.1], [1.32, 1.77, 36.01], [1.3, 12.56, 36.11], [8.31, 3.83, 34.53], [8.25, 0.37, 34.11], [8.34, 3.79, 32.53], [1.23, 0.38, 32.54], [1.18, 11.87, 32.7], [1.38, 2.27, 32.9], [8.26, 0.71, 31.01], [2.73, 10.56, 44.49], [2.73, 7.04, 42.93], [4.12, 10.22, 43.23], [4.11, 8.24, 43.79], [4.12, 5.59, 43.05], [2.73, 10.28, 41.71], [2.72, 7.33, 41.1], [2.72, 10.54, 39.61], [4.11, 7.17, 39.53], [4.11, 5.26, 39.88], [4.11, 9.1, 39.58], [2.72, 7.16, 38.05], [2.72, 10.53, 37.58], [2.7, 7.19, 36.04], [4.11, 10.54, 36.02], [4.15, 8.62, 36.05], [4.02, 5.7, 36.01], [2.74, 10.58, 34.45], [2.78, 7.25, 34.03], [2.59, 10.51, 32.38], [4.0, 7.12, 32.47], [4.13, 5.13, 32.38], [4.09, 9.16, 32.32], [2.7, 7.08, 31.0], [2.73, 3.83, 44.49], [2.73, 0.31, 42.93], [4.12, 3.49, 43.23], [4.11, 1.51, 43.79], [4.12, 12.32, 43.05], [2.73, 3.55, 41.71], [2.72, 0.61, 41.1], [2.72, 3.81, 39.61], [4.11, 0.44, 39.53], [4.11, 11.98, 39.88], [4.11, 2.37, 39.58], [2.72, 0.44, 38.05], [2.72, 3.81, 37.58], [2.79, 0.42, 35.96], [4.25, 3.8, 36.04], [4.02, 1.9, 36.03], [4.12, 12.45, 36.12], [2.72, 3.78, 34.64], [2.79, 0.29, 33.97], [2.63, 3.78, 32.69], [4.08, 0.44, 32.32], [4.11, 11.83, 32.26], [4.11, 2.43, 32.37], [2.65, 0.39, 31.12]], "largest_force_eV_per_A": 0.079}, "notes_on_the_results": {"warnings": ["The joined cell has rearranged, moving an atom of Bi in BiSe₂ by 1.5 Å, and another search could end elsewhere.", "The crystals have begun to react or mix, and the values include that. These atoms have lost at least half of their shortest bonds to their own crystal, and are bonded to the other: 1 Se of BiSe₂ (from Bi to Ta).", "Alone, the slab of BiSe₂ has rearranged, moving an atom of Se by 3.1 Å. Its bare levels are that slab's, and the work is measured against it.", "Alone, the slab of TaO₂ has rearranged, moving an atom of O by 1.3 Å. Its bare levels are that slab's, and the work is measured against it.", "The comparison with measurements had no search of the whole zone, and took every spin–orbit shift from r²SCAN, so it doesn't test how the edges of BiSe₂ are found here."], "why_null": "Values of electron_barrier_eV, hole_barrier_eV and interface_dipole_eV that aren't known to be sound are left out."}, "run_times": ["structure search with the learned potential PET-MAD and D3 (240 atoms): 673 s on 16 vCPUs (AMD EPYC).", "r²SCAN+rVV10 potentials and edges of a bulk crystal in our DFT code (12 atoms): 14 s on 16 vCPUs (AMD EPYC).", "HSE06 band edges of a bulk crystal in our DFT code (12 atoms): 15 s on 16 vCPUs (AMD EPYC).", "r²SCAN+rVV10 relaxation of a slab in our DFT code, 5 runs (96 to 240 atoms): 187 to 3,755 s each on 16 vCPUs (AMD EPYC, Intel Xeon).", "r²SCAN+rVV10 single point of a slab in our DFT code (240 atoms): 1,160 s on 60 vCPUs (Intel Xeon).", "r²SCAN+rVV10 single point of a slab in our DFT code, 2 runs (96 to 144 atoms): 237 to 347 s each on 16 vCPUs (Intel Xeon).", "HSE06 band edges of BiSe₂, at listed points and over the zone, in our DFT code (12 atoms): 23 s on 16 vCPUs (AMD EPYC).", "HSE06 band edges of BiSe₂ over the zone, without and with spin–orbit coupling, each started from r²SCAN, in our DFT code (12 atoms): 514 s on 16 vCPUs (Intel Xeon)."]}